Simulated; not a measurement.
{"property": "local vibrational modes of a defect", "host": "β-Ga₂O₃", "formula": "Ga2O3", "defect": "C on a site of O paired with Hf on a site of Ga", "symbol": "C_O–Hf_Ga", "charge": "-1", "space_group_of_the_host": "C2/m", "series": ["Local modes of C on a site of O paired with another defect, in β-Ga₂O₃", "Local modes of C_O–Hf_Ga in β-Ga₂O₃, by charge", "Local modes of C_O–Hf_Ga(-1) across hosts"], "method": "Every value is calculated by DFT, and not measured, in the plane-wave PAW program VASP 6.6.1, and is in the meta-GGA r²SCAN unless it's under another method's name. The cell has 80 sites, on the lattice of r²SCAN in our DFT code, with one mean-value k-point, a cutoff of 500 eV and the PAW files C_GW_new, Ga_d_GW, Hf_sv_GW and O_GW_new. Its charge has a uniform background, and its forces no correction for that. Each run began with a rough one in PBEsol, from neutral atoms, whose mismatch in charge can set off a BRMIX warning there. The form and spin that it starts from were the lowest at this charge in HSE06, in a search of many sites, shapes and spins in our DFT code, on an earlier build, in which this charge is stable for some Fermi levels. That leaves out states whose carrier spreads into the host's bands. Such a search misses a lower form in about 4% of cases. r²SCAN relaxed that start, and moved the light atom (C#1) by ±0.02 Å along three axes. The other force constants began as the perfect supercell's in r²SCAN, with guessed springs for new bonds. Those that a local mode needs were then calculated, by further moves along it, until at least 95% of it lay along calculated moves. That analysis is by our own code. To compare methods, the screened hybrid HSE06 and the GGAs PBEsol and RPBE were each set to relax the defect in that cell, and to move it there along the highest of those modes, up to three (only the highest of a degenerate set), allowing for a small change in their shape. All keep that one lattice. Each method's own would change its values. There is no dispersion term, spin–orbit coupling, temperature or zero-point expansion of the lattice.", "lab_check": "For modes of heavier atoms, r²SCAN passed a check against 45 measured lines in semiconductors, with none in an oxide. It found no mode for one. Its harmonic values of the rest were 2.0% off on average and 9% at worst, and its changes between defects in one host were 8% off, with the right sign in 269 of the 270 that were over 3%. HSE06 was about 2% off, and PBEsol and RPBE 3 to 4% too low. Over both H and heavier atoms, 45 isotope shifts were 4.6% off. Most of the measured lines were read in abstracts, reviews and tables, and no mode in a gap of the host's bands was among them.", "known_error": "In 95 defects in oxides, nitrides and other crystals with wide gaps, a cell of about twice this size changed local modes by 0.5% on average and 2.6% at most, but for one that relaxed otherwise. A 2×2×2 k-mesh changed those of about 120 defects by 0.2% on average and 3% at most. Harder PAW files at 950 eV changed 115 defects' modes by 0.5% on average and 7% at most. Moving every atom changed three defects' by at most 0.2%. A mode near a band's edge can count as local in one cell and not in another, and one can be missed if it's weakly localised, above all in a gap, or if it lies mostly on a displaced neighbour. Under 1,000 cm⁻¹ HSE06's values, which come from its forces, are now and then rough. ", "definitions": "A local mode here lies outside the perfect crystal's phonon bands (over 1% above their top, or in a gap and 2.5% clear of them), and has at least 30% of its kinetic energy on the light atoms and their neighbours. The defect's other atoms may have modes of their own, which are given apart, and only where they were calculated and lie over 2% above the bands. The point group is that of the atoms within about 3 Å of the defect, to 0.05 Å. Modes that it makes degenerate are given as one, at their mean, since the cell's shape and its k-points can split them, and can lower the point group too. Wavenumbers are harmonic unless they're called anharmonic, and are for each element's commonest isotope. Whether a mode shows in infrared absorption or Raman scattering isn't calculated. A light atom's force constants and own wavenumbers are with every other atom held, along its three principal axes, and aren't lines of a spectrum. Its quartiles are those of the wavenumbers among which its kinetic energy along that axis is shared once all atoms move. Inside the host's bands these are rough, since they rest mostly on the perfect crystal's force constants, and are no sharp lines. A small v is a vacancy.", "structure_in_r²SCAN": {"shape": "One Hf lies on a 6-fold site of Ga, with 5 O at 2.00 to 2.24 Å and 1 C at 2.10 Å. One C lies on a 4-fold site of O, with 3 Ga at 1.85 to 1.97 Å and 1 Hf at 2.10 Å. Those two atoms are 2.10 Å apart.", "point_group": "C1", "atoms_Å": {"C#1": "0.000 0.000 0.000", "Ga#2": "1.343 -0.034 -1.279", "Ga#3": "-1.746 0.003 -0.803", "Ga#4": "-0.115 1.482 1.285", "Hf#5": "-0.198 -1.470 1.484"}, "largest_force_left_eV/Å": 0.006}, "electrons_in_r²SCAN": {"net_spin_μB": 0, "least_gap_within_one_spin_at_the_k_point_eV": 2.37, "energies_of_other_net_spins_above_it_unrelaxed_eV": {"2 μB": 2.61}}, "top_of_the_host's_phonon_bands_in_r²SCAN": "809 cm⁻¹, from the force constants of a perfect cell of 170 sites. Those lack the long-range field of the longest longitudinal optical waves, which may lie higher, or in a gap. Without that field a gap among the optical bands can also close, and a mode in it then isn't listed.", "local_modes": [{"r²SCAN_wavenumber_cm⁻¹": 933, "degeneracy": 1, "lies": "15% above the host's phonon bands", "motion": "It mainly stretches Ga#2–C#1.", "shares_of_its_kinetic_energy": {"C#1": 0.89, "Ga#2": 0.04}, "moves_for_a_longest_of_1": {"C#1": "-0.62 -0.09 0.78", "Ga#2": "0.06 0.00 -0.06"}, "changes_of_bonds_with_those_moves": {"C#1–Ga#2": 1.07, "C#1–Ga#3": -0.25, "C#1–Ga#4": -0.5, "C#1–Hf#5": -0.69}, "isotopes_in_r²SCAN": [{"change": "¹³C in place of ¹²C at C#1", "wavenumber_cm⁻¹": 900, "shift_cm⁻¹": -32.3}], "by_method_cm⁻¹": {"r²SCAN": 933, "HSE06": 926, "PBEsol": 909, "RPBE": 935}, "methods'_range_as_%_of_their_mean": 2.8}], "light_atoms_in_r²SCAN": [{"atom": "C#1", "neighbours_Å": {"Ga#2": 1.855, "Ga#3": 1.922, "Ga#4": 1.965, "Hf#5": 2.098}, "principal_axes": [{"axis": "-0.62 -0.09 0.78", "force_constant_eV/Å²": 35.3, "own_wavenumber_cm⁻¹": 894, "quartiles_cm⁻¹": [930, 930, 930]}, {"axis": "-0.78 0.22 -0.59", "force_constant_eV/Å²": 22.2, "own_wavenumber_cm⁻¹": 710, "quartiles_cm⁻¹": [680, 750, 790]}, {"axis": "0.12 0.97 0.21", "force_constant_eV/Å²": 17.5, "own_wavenumber_cm⁻¹": 629, "quartiles_cm⁻¹": [580, 650, 700]}]}], "bonds_by_method_Å": {"mean from C#1 to Ga#2 and Ga#3": {"r²SCAN": 1.888, "HSE06": 1.889, "PBEsol": 1.888, "RPBE": 1.888}}, "host_crystal": {"primitive_cell_Å": ["0.0000 3.0398 0.0000", "-1.3888 0.0000 5.6410", "6.1283 -1.5199 0.0022"], "supercell_matrices": {"80 sites": [[-1, 1, -1], [2, 0, -1], [-3, -1, -1]]}}, "run_times": ["r²SCAN relaxation, force constants and local modes, in VASP, in the small cell (80 atoms): 3,095 s on 16 vCPUs (AMD EPYC).", "HSE06 relaxation and displacements, in VASP, in the small cell (80 atoms): 4,348 s on 32 vCPUs (AMD EPYC).", "PBEsol relaxation and displacements, in VASP, in the small cell (80 atoms): 680 s on 16 vCPUs (AMD EPYC).", "RPBE relaxation and displacements, in VASP, in the small cell (80 atoms): 560 s on 16 vCPUs (AMD EPYC).", "r²SCAN single point at another spin, in VASP, in the small cell (80 atoms): 241 s on 16 vCPUs (AMD EPYC)."]}